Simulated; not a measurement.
{"formula": "Ba2ScGaO5", "space_group": "Imma", "property": "phonon spectrum", "method": {"name": "harmonic phonons by finite displacements in r²SCAN", "program": "The DFT code for the forces and phonopy 4.13 for the interpolation, with our own scripts for the force constants and sums", "known_error": "In our tests of r²SCAN on insulators without moments, the highest optical frequency at Γ, without any longitudinal shift, was typically 1.3% from the measured one (91 crystals) and the entropy at 298 K 1.2% (62), with nine in ten within about 6 and 4%, but one soft polar mode was 30% too low."}, "notes": ["The force constants are from frozen waves at 5 distinct wavevectors, on a superlattice that is at least 11 Å across.", "The LO–TO splitting is from Born charges and ε∞ found by perturbation theory with r²SCAN.", "The optical frequencies at Γ are without the shift of the longitudinal modes.", "The sums over the modes are given whether or not the crystal survives to each temperature, and leave out anharmonicity and thermal expansion.", "An instability between the calculated wavevectors could be missed, as could a weak one to a uniform strain.", "The Debye temperature is that of a Debye spectrum with the same mean frequency, and can lie far from the usual one, which rests on the sound waves.", "The dispersion's lines are in the reciprocal axes of the conventional cell, and run from Γ up to the wave that doubles the primitive cell. A point with * is interpolated, which is least sure for the lowest branches, and can make a real mode imaginary. At ζ = 0 the longitudinal modes have their shift for that direction.", "Wavevectors q are in the reciprocal axes of the conventional cell. After ≡ comes the shortest equivalent one.", "The remaining notes are on the crystal's structure and ground state.", "The gap in r²SCAN is typically 20 to 30% too narrow, by our tests."], "structure": {"cell": {"a": 5.903, "b": 15.39, "c": 6.053}, "sites": [["Ba", "8h", 0, 0.1185, 0.5038], ["Sc", "4a", 0, 0, 0], ["Ga", "4e", 0, 0.25, 0.0629], ["O", "4c", 0.25, 0.25, 0.25], ["O", "8g", 0.25, 0.0099, 0.25], ["O", "8h", 0, 0.1426, 0.9369]], "relaxed_in": "r²SCAN", "starting_structure": "a guess, made by putting other elements into another crystal's structure, and relaxing or resizing it with learned potentials"}, "values": {"has_imaginary_modes": false, "highest_frequency_cm-1": 817, "optical_frequencies_at_gamma_cm-1": [78, 83, 91, 95, 98, 104, 105, 116, 116, 121, 144, 147, 147, 151, 186, 190, 190, 193, 195, 202, 220, 226, 226, 247, 259, 267, 274, 275, 276, 281, 282, 288, 298, 299, 301, 341, 347, 358, 369, 406, 414, 421, 431, 431, 587, 602, 659, 684, 694, 701, 811], "highest_longitudinal_frequency_at_gamma_cm-1": 817, "frequencies_at_zone_boundary_cm-1": {"q = (0, 0, 1) ≡ (0, 1, 0)": [52, 53, 66, 74, 90, 91, 93, 98, 101, 104, 115, 120, 123, 129, 146, 151, 167, 172, 178, 182, 183, 194, 210, 219, 232, 245, 252, 257, 264, 267, 267, 275, 276, 295, 299, 303, 320, 321, 326, 372, 373, 374, 406, 414, 432, 438, 473, 568, 646, 668, 680, 701, 727, 810], "q = (0, 1/2, 1/2)": [63, 63, 77, 79, 80, 80, 95, 98, 100, 105, 108, 114, 116, 125, 137, 138, 158, 178, 190, 196, 200, 214, 218, 218, 233, 237, 253, 257, 268, 272, 275, 285, 290, 294, 301, 311, 319, 323, 329, 330, 380, 406, 406, 409, 430, 444, 547, 565, 628, 676, 682, 695, 701, 817], "q = (1/2, 1/2, 0)": [74, 74, 78, 78, 90, 90, 102, 102, 106, 106, 116, 116, 135, 135, 160, 160, 170, 170, 200, 200, 214, 214, 220, 220, 228, 228, 260, 260, 270, 270, 290, 290, 297, 297, 306, 306, 321, 321, 328, 328, 386, 386, 418, 418, 432, 432, 544, 544, 628, 628, 689, 689, 787, 787], "q = (1/2, 0, 1/2)": [77, 80, 83, 88, 90, 90, 94, 101, 101, 110, 110, 126, 126, 137, 144, 153, 178, 195, 197, 203, 203, 208, 212, 218, 227, 235, 245, 254, 271, 271, 280, 283, 284, 286, 293, 314, 315, 321, 343, 345, 380, 388, 389, 402, 450, 463, 547, 548, 622, 652, 655, 688, 783, 784]}, "dispersion_cm-1": {"(ζ, 0, 0)": {"ζ = 0": [0, 0, 0, 78, 83, 91, 95, 98, 104, 105, 116, 121, 134, 144, 147, 147, 151, 186, 190, 193, 195, 202, 204, 220, 226, 226, 247, 263, 267, 274, 275, 281, 282, 288, 298, 299, 301, 341, 347, 358, 369, 390, 414, 421, 431, 431, 510, 587, 602, 659, 684, 694, 743, 811], "ζ = 1/2*": [72, 73, 76, 82, 88, 94, 98, 103, 107, 109, 110, 122, 134, 138, 150, 158, 162, 198, 200, 202, 207, 212, 218, 224, 228, 229, 245, 261, 273, 277, 287, 291, 296, 297, 304, 314, 314, 321, 326, 328, 378, 399, 417, 419, 421, 438, 541, 547, 617, 651, 666, 700, 786, 787], "ζ = 1": [52, 53, 66, 74, 90, 91, 93, 98, 101, 104, 115, 120, 123, 129, 146, 151, 167, 172, 178, 182, 183, 194, 210, 219, 232, 245, 252, 257, 264, 267, 267, 275, 276, 295, 299, 303, 320, 321, 326, 372, 373, 374, 406, 414, 432, 438, 473, 568, 646, 668, 680, 701, 727, 810]}, "(0, ζ, 0)": {"ζ = 0": [0, 0, 0, 78, 83, 91, 95, 98, 104, 106, 116, 116, 121, 147, 147, 151, 161, 186, 190, 190, 193, 202, 209, 220, 226, 232, 247, 259, 267, 274, 275, 275, 282, 288, 298, 299, 301, 341, 346, 347, 369, 382, 406, 414, 431, 431, 475, 587, 602, 684, 694, 701, 722, 811], "ζ = 1/2*": [32, 34, 59, 74, 85, 88, 90, 96, 103, 105, 117, 119, 126, 138, 149, 149, 167, 179, 179, 189, 193, 199, 210, 214, 227, 236, 252, 258, 267, 272, 273, 275, 276, 294, 297, 299, 309, 330, 336, 361, 371, 380, 406, 414, 431, 435, 474, 574, 624, 682, 685, 701, 725, 810], "ζ = 1": [52, 53, 66, 74, 90, 91, 93, 98, 101, 104, 115, 120, 123, 129, 146, 151, 167, 172, 178, 182, 183, 194, 210, 219, 232, 245, 252, 257, 264, 267, 267, 275, 276, 295, 299, 303, 320, 321, 326, 372, 373, 374, 406, 414, 432, 438, 473, 568, 646, 668, 680, 701, 727, 810]}, "(0, 0, ζ)": {"ζ = 0": [0, 0, 0, 78, 83, 91, 95, 99, 104, 105, 116, 116, 121, 144, 147, 151, 155, 190, 190, 193, 194, 195, 202, 220, 226, 227, 247, 259, 274, 275, 275, 281, 282, 283, 297, 298, 301, 341, 347, 358, 369, 406, 409, 414, 421, 431, 512, 587, 652, 659, 684, 694, 701, 817], "ζ = 1/2*": [63, 64, 77, 77, 79, 79, 95, 99, 100, 103, 112, 113, 117, 126, 138, 140, 149, 178, 197, 198, 203, 214, 218, 220, 226, 230, 258, 261, 268, 269, 275, 282, 293, 295, 296, 310, 320, 323, 329, 330, 385, 402, 405, 406, 433, 444, 551, 559, 648, 651, 685, 699, 701, 816], "ζ = 1": [52, 53, 66, 74, 90, 91, 93, 98, 101, 104, 115, 120, 123, 129, 146, 151, 167, 172, 178, 182, 183, 194, 210, 219, 232, 245, 252, 257, 264, 267, 267, 275, 276, 295, 299, 303, 320, 321, 326, 372, 373, 374, 406, 414, 432, 438, 473, 568, 646, 668, 680, 701, 727, 810]}}, "density_of_states": {"bin_width_cm-1": 50, "percent_of_modes": [1, 14, 14, 8, 13, 14, 10, 4, 7, 1, 2, 2, 3, 4, 1, 2, 1]}, "mean_frequency_cm-1": 288, "mean_frequency_by_element_cm-1": {"Ba": 109, "Sc": 267, "Ga": 260, "O": 370}, "debye_temperature_of_the_mean_frequency_K": 553, "widest_gap_cm-1": 15, "branch_groups": [{"branches": 48, "range_cm-1": [0, 587], "kinetic_energy_percent": {"O": 51, "Ba": 25, "Sc": 12, "Ga": 11}}, {"branches": 6, "range_cm-1": [602, 817], "kinetic_energy_percent": {"O": 91}}], "zero_point_energy_meV_per_atom": 53.6, "vibrational_free_energy_meV_per_atom": {"50 K": 53, "100 K": 51, "200 K": 38, "298 K": 17, "600 K": -86, "1000 K": -280}, "vibrational_entropy_J_per_K_mol_atoms": {"50 K": 2.0, "100 K": 7.0, "200 K": 16.9, "298 K": 24.5, "600 K": 40.2, "1000 K": 52.5}, "isochoric_heat_capacity_J_per_K_mol_atoms": {"50 K": 4.4, "100 K": 10.6, "200 K": 17.6, "298 K": 20.7, "600 K": 23.6, "1000 K": 24.4}, "isochoric_specific_heat_at_298_K_J_per_g_K": 0.397, "mean_on_site_force_constant_N_per_m": {"Ba": 116, "Sc": 215, "Ga": 378, "O": 163}, "rms_displacement_along_one_axis_at_298_K_Å": {"Ba": 0.08, "Sc": 0.071, "Ga": 0.065, "O": 0.096}, "rms_displacement_along_one_axis_at_0_K_Å": {"Ba": 0.036, "Sc": 0.041, "Ga": 0.036, "O": 0.062}, "rms_displacement_by_axis_at_298_K_Å": {"Ba": {"a": 0.085, "b": 0.076, "c": 0.08}, "Sc": {"a": 0.064, "b": 0.083, "c": 0.065}, "Ga": {"a": 0.064, "b": 0.063, "c": 0.068}, "O": {"a": 0.099, "b": 0.091, "c": 0.096}}}, "ground_state": {"method": "r²SCAN", "program": "dft", "energy_above_hull_meV_per_atom": 11, "magnetic_order": "none"}, "notes_on_the_results": {"notes": ["The zone's boundary is listed only where a wave doubles the cell. The softest mode there has 73% of its kinetic energy on Ba, 15% on O and 11% on Sc, and moves the atoms mostly along c.", "The remaining notes are on the crystal's structure and ground state.", "The crystal lies 11 meV per atom above another structure of this formula, one from our own calculations in space group Cmcm."]}, "run_times": {"this_property": ["r²SCAN single point (18 atoms, 72 k-points): 26 s on 4 vCPUs (AMD EPYC).", "r²SCAN single point, 79 runs: from 7 s (18 atoms, 72 k-points) to 32 s (36 atoms, 36 k-points) on 16 vCPUs, summing to 29 min.", "r²SCAN DFPT permittivity and Born charges with their ground state (18 atoms, 32 k-points, further k-points of its own for the field's response): 17 s on 16 vCPUs (AMD EPYC).", "phonopy, phonon spectrum and thermal properties from given force constants (18 atoms): 7 s on 4 vCPUs (AMD EPYC).", "phonopy, phonon density of states from given force constants (18 atoms): 4 s on 4 vCPUs (AMD EPYC).", "phonopy, phonon dispersion from given force constants (18 atoms): 2 s on 4 vCPUs (AMD EPYC).", "Together these used 7.9 vCPU-hours."]}}